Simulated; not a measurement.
{"series": "Adsorption of HBr on rutile SnO₂(110)", "what_changes": "how the surface is ended", "about": "These values are gathered from the members' own records, and the series may have further members that aren't given here. A pair of members is compared in the methods that have both. The methods disagree on it if two put it in opposite orders, each by more than any stated margin, and it's otherwise too close to tell if one is within that margin. Signs are counted likewise. A percentage is null where the mean size is within the margin. Agreement between methods doesn't show that they're right.", "quantities": [{"quantity": "adsorption energy, in eV", "methods_and_checks": ["Plane-wave PAW DFT, with one adsorbate in a periodic slab's cell. A learned potential proposed the poses, r²SCAN+rVV10 relaxed the best, and the other functionals took its lowest structure, which they relaxed again on metals and left as it was elsewhere, so another form may be lower in them. Each value is for the lowest structure found in which the adsorbate stays whole, counted from the clean slab and the free adsorbate, and is negative for binding. A member that reacted in every start, or in effect in its lowest structure, is missing. Reactions weren't searched for and no barrier was calculated, so a member with no remark on a lower product may be only metastable too. Members can also differ in their cell, as each one's coverage shows, and unlike surfaces in their slab's thickness and in how fully they're ended."], "members": [{"member": "fluorinated rutile SnO₂(110), with 4.7 terminal F and 4.7 bridging F per nm²", "note": "0.8 per nm²; hydrogen-bonded; its class is unchecked against measurements", "r²SCAN+rVV10": -0.34, "rev-vdW-DF2": -0.33, "RPBE-D3": -0.3, "HSE06-D3": -0.35, "ωB97M-V": -0.3}, {"member": "hydroxylated rutile SnO₂(110), with 4.7 terminal OH and 4.7 bridging OH per nm²", "note": "0.8 per nm²; hydrogen-bonded; the search also met a lower product of a reaction, at -0.92 eV in r²SCAN+rVV10; its class is unchecked against measurements", "r²SCAN+rVV10": -0.31, "rev-vdW-DF2": -0.29, "RPBE-D3": -0.29, "HSE06-D3": -0.35, "ωB97M-V": -0.25}], "agreement": {"margin": 0.05, "all methods": {"on_each_member's_sign": {"agree": 2, "disagree": 0}, "on_each_pair's_order": {"agree": 0, "disagree": 0, "too_close_to_tell": 1}}, "rev-vdW-DF2 against r²SCAN+rVV10": {"on_each_member's_sign": {"agree": 2, "disagree": 0}, "on_each_pair's_order": {"agree": 0, "disagree": 0, "too_close_to_tell": 1}, "mean_difference": 0.015, "mean_absolute_difference_as_percent_of_the_mean_size": 4.6, "mean_absolute_difference_in_changes_between_members_as_percent_of_their_mean_size": null}, "RPBE-D3 against r²SCAN+rVV10": {"on_each_member's_sign": {"agree": 2, "disagree": 0}, "on_each_pair's_order": {"agree": 0, "disagree": 0, "too_close_to_tell": 1}, "mean_difference": 0.03, "mean_absolute_difference_as_percent_of_the_mean_size": 9.2, "mean_absolute_difference_in_changes_between_members_as_percent_of_their_mean_size": null}, "HSE06-D3 against r²SCAN+rVV10": {"on_each_member's_sign": {"agree": 2, "disagree": 0}, "on_each_pair's_order": {"agree": 0, "disagree": 0, "too_close_to_tell": 1}, "mean_difference": -0.025, "mean_absolute_difference_as_percent_of_the_mean_size": 7.7, "mean_absolute_difference_in_changes_between_members_as_percent_of_their_mean_size": null}, "ωB97M-V against r²SCAN+rVV10": {"on_each_member's_sign": {"agree": 2, "disagree": 0}, "on_each_pair's_order": {"agree": 0, "disagree": 0, "too_close_to_tell": 1}, "mean_difference": 0.05, "mean_absolute_difference_as_percent_of_the_mean_size": 15.4, "mean_absolute_difference_in_changes_between_members_as_percent_of_their_mean_size": null}}}]}